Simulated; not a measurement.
{"series": "Paramagnetic pairs with a vacancy of O in β-Ga₂O₃, at the charge +2", "what_changes": "its partner (a small v is a vacancy)", "about": "These values are gathered from the members' own records, and the series may have further members that aren't given here. A pair of members is compared in the methods that have both. The methods disagree on it if two put it in opposite orders, each by more than any stated margin, and it's otherwise too close to tell if one is within that margin. Signs are counted likewise. A percentage is null where the mean size is within the margin. Agreement between methods doesn't show that they're right.", "quantities": [{"quantity": "the principal hyperfine coupling of ⁶⁹Ga, for the shell and along the axis where it's largest in HSE06, in MHz", "methods_and_checks": ["These are calculated by DFT in VASP, in HSE06, a dielectric-dependent PBE0, r²SCAN and PBEsol, all at HSE06's static structure, with no spin–orbit coupling. Even in the hybrids, a small isotropic part can be off by tens of per cent or more for that reason, as each record's tests on radicals show. Each cell has one k-point. For the same spin density a coupling goes as 1/S. Against measured couplings, HSE06's median error in size was 7% for nuclei other than transition-metal guests' own, which passed our check, and 39% for those, which missed it: d³ and d⁵ ions were too small, and the d⁷ and d⁸ ions of Co, Ni and Cu too large."], "members": [{"member": "Ca_Ga, S = 1/2", "note": "on site 1 of Ga's 2 kinds (4 O at a mean 1.84 Å in the crystal) and site 1 of O's 3 kinds (3 Ga at a mean 1.91 Å in the crystal)", "HSE06": -75.4, "DD-PBE0": -75.1, "r²SCAN": -76.3, "PBEsol": -65.2}, {"member": "Li_Ga, S = 1", "note": "on site 1 of Ga's 2 kinds (4 O at a mean 1.84 Å in the crystal) and site 1 of O's 3 kinds (3 Ga at a mean 1.91 Å in the crystal)", "HSE06": -37.5, "DD-PBE0": -37.4, "r²SCAN": -38.2, "PBEsol": -33.8}, {"member": "N_O, S = 1/2", "note": "on site 2 of O's 3 kinds (4 Ga at a mean 2.01 Å in the crystal) and site 3 of O's 3 kinds (3 Ga at a mean 1.87 Å in the crystal)", "HSE06": -132.0, "DD-PBE0": -133.0, "r²SCAN": -138.0, "PBEsol": -121.0}], "agreement": {"margin": 1.0, "all methods": {"on_each_member's_sign": {"agree": 3, "disagree": 0}, "on_each_pair's_order": {"agree": 3, "disagree": 0}}, "DD-PBE0 against HSE06": {"on_each_member's_sign": {"agree": 3, "disagree": 0}, "on_each_pair's_order": {"agree": 3, "disagree": 0}, "mean_difference": -0.2, "mean_absolute_difference_as_percent_of_the_mean_size": 0.6, "mean_absolute_difference_in_changes_between_members_as_percent_of_their_mean_size": 1.4}, "r²SCAN against HSE06": {"on_each_member's_sign": {"agree": 3, "disagree": 0}, "on_each_pair's_order": {"agree": 3, "disagree": 0}, "mean_difference": -2.53, "mean_absolute_difference_as_percent_of_the_mean_size": 3.1, "mean_absolute_difference_in_changes_between_members_as_percent_of_their_mean_size": 5.6}, "PBEsol against HSE06": {"on_each_member's_sign": {"agree": 3, "disagree": 0}, "on_each_pair's_order": {"agree": 3, "disagree": 0}, "mean_difference": 8.3, "mean_absolute_difference_as_percent_of_the_mean_size": 10.2, "mean_absolute_difference_in_changes_between_members_as_percent_of_their_mean_size": 7.7}}}, {"quantity": "the principal hyperfine coupling of ¹⁷O, for the shell and along the axis where it's largest in HSE06, in MHz", "methods_and_checks": ["These are calculated by DFT in VASP, in HSE06, a dielectric-dependent PBE0, r²SCAN and PBEsol, all at HSE06's static structure, with no spin–orbit coupling. Even in the hybrids, a small isotropic part can be off by tens of per cent or more for that reason, as each record's tests on radicals show. Each cell has one k-point. For the same spin density a coupling goes as 1/S. Against measured couplings, HSE06's median error in size was 7% for nuclei other than transition-metal guests' own, which passed our check, and 39% for those, which missed it: d³ and d⁵ ions were too small, and the d⁷ and d⁸ ions of Co, Ni and Cu too large."], "members": [{"member": "Ca_Ga, S = 1/2", "note": "on site 1 of Ga's 2 kinds (4 O at a mean 1.84 Å in the crystal) and site 1 of O's 3 kinds (3 Ga at a mean 1.91 Å in the crystal)", "HSE06": -309.0, "DD-PBE0": -313.0, "r²SCAN": -324.0, "PBEsol": -205.0}, {"member": "Li_Ga, S = 1", "note": "on site 1 of Ga's 2 kinds (4 O at a mean 1.84 Å in the crystal) and site 1 of O's 3 kinds (3 Ga at a mean 1.91 Å in the crystal)", "HSE06": -152.0, "DD-PBE0": -154.0, "r²SCAN": -161.0, "PBEsol": -107.0}, {"member": "N_O, S = 1/2", "note": "on site 2 of O's 3 kinds (4 Ga at a mean 2.01 Å in the crystal) and site 3 of O's 3 kinds (3 Ga at a mean 1.87 Å in the crystal)", "HSE06": -58.0, "DD-PBE0": -57.7, "r²SCAN": -65.0, "PBEsol": -66.4}], "agreement": {"margin": 1.0, "all methods": {"on_each_member's_sign": {"agree": 3, "disagree": 0}, "on_each_pair's_order": {"agree": 3, "disagree": 0}}, "DD-PBE0 against HSE06": {"on_each_member's_sign": {"agree": 3, "disagree": 0}, "on_each_pair's_order": {"agree": 3, "disagree": 0}, "mean_difference": -1.9, "mean_absolute_difference_as_percent_of_the_mean_size": 1.2, "mean_absolute_difference_in_changes_between_members_as_percent_of_their_mean_size": 1.7}, "r²SCAN against HSE06": {"on_each_member's_sign": {"agree": 3, "disagree": 0}, "on_each_pair's_order": {"agree": 3, "disagree": 0}, "mean_difference": -10.3, "mean_absolute_difference_as_percent_of_the_mean_size": 6.0, "mean_absolute_difference_in_changes_between_members_as_percent_of_their_mean_size": 3.2}, "PBEsol against HSE06": {"on_each_member's_sign": {"agree": 3, "disagree": 0}, "on_each_pair's_order": {"agree": 3, "disagree": 0}, "mean_difference": 46.9, "mean_absolute_difference_as_percent_of_the_mean_size": 30.3, "mean_absolute_difference_in_changes_between_members_as_percent_of_their_mean_size": 44.8}}}]}